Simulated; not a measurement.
{"material": "amorphous Si₆₂Y₃₈ oxynitride with 5% N", "family": "silicate, aluminate and oxynitride glasses", "design": {"Al": 0, "Mg": 0, "Sr": 0, "La": 0, "Y": 38, "Sc": 0, "Ta": 0, "Ti": 0, "nitrogen": 5}, "nominal_atomic_percent": {"Si": 22.42, "Y": 13.74, "O": 60.65, "N": 3.19}, "method": "One small cell of this glass, which a learned potential quenched from the melt. r²SCAN in the DFT code relaxed the atoms without spin, in a cell whose volume the potential had set, and HSE06 was run on the result. A gap lies between a cell's highest filled and lowest empty levels at Γ, so tail and defect states count. The formation energy is from the elements' crystals and O₂ and N₂ molecules, with no correction. The quench is many orders of magnitude faster than any real melt's, and the glass has no hydrogen or pores, so a deposited film may be denser or lighter. This composition may crystallise, unmix or lose nitrogen when it is really melted.", "check_against_measurements": "None of these values has been checked against measurements.", "atoms_in_the_cell": {"N": 3, "O": 48, "Si": 18, "Y": 11}, "shows_crystalline_order": false, "formation_energy_ev_per_atom": -3.132, "r2scan_gap_ev": 4.571, "hse06_gap_ev": 5.576, "relaxation": {"converged": true, "steps": 9, "energy_change_ev": -0.109, "largest_force_left_ev_per_angstrom": 0.026}, "structure_from_the_learned_potential": {"cubic_cell_side_angstrom": 10.308, "positions_angstrom": {"N": [[9.371, 6.483, 3.47], [1.183, 8.299, 2.476], [9.02, 7.834, 1.084]], "O": [[4.255, 8.048, 3.204], [9.669, 0.061, 2.018], [5.78, 9.472, 4.877], [5.633, 4.17, 9.834], [2.462, 0.941, 4.57], [1.445, 1.567, 9.997], [9.976, 1.869, 3.936], [4.37, 6.083, 7.655], [7.04, 8.107, 3.014], [10.272, 4.824, 7.684], [3.804, 0.757, 9.485], [4.971, 4.325, 5.805], [6.82, 1.466, 9.16], [1.407, 7.056, 4.843], [9.185, 2.762, 1.743], [2.292, 4.965, 6.332], [7.287, 5.746, 1.981], [1.493, 5.715, 2.496], [0.816, 9.338, 0.081], [3.215, 5.547, 9.928], [4.054, 7.915, 9.863], [7.451, 4.782, 7.633], [3.381, 3.106, 0.485], [1.126, 2.638, 6.634], [9.314, 7.955, 8.547], [5.831, 6.821, 4.963], [8.784, 3.214, 9.22], [8.764, 6.652, 6.117], [5.825, 0.42, 1.308], [7.539, 1.101, 3.212], [4.475, 5.252, 1.774], [3.529, 9.495, 6.361], [8.751, 5.683, 9.734], [1.05, 0.079, 7.864], [7.684, 4.633, 4.611], [0.385, 9.389, 5.454], [10.289, 4.583, 5.109], [2.862, 0.966, 1.862], [5.907, 8.995, 7.463], [2.649, 3.195, 3.305], [5.135, 1.132, 6.706], [9.327, 0.637, 9.441], [6.225, 3.041, 2.209], [4.812, 1.511, 3.565], [8.385, 1.74, 7.111], [2.04, 7.228, 8.178], [6.934, 7.662, 9.504], [3.781, 3.365, 7.789]], "Si": [[8.502, 7.393, 9.794], [3.2, 1.694, 3.338], [8.907, 5.604, 4.89], [8.842, 4.676, 8.436], [4.265, 4.455, 0.351], [8.143, 7.064, 2.377], [6.08, 1.427, 2.516], [2.969, 1.553, 0.325], [5.711, 8.109, 3.974], [0.874, 4.208, 6.464], [10.305, 8.972, 1.456], [0.605, 0.285, 9.405], [3.799, 4.698, 6.846], [8.347, 1.66, 8.713], [3.403, 6.814, 8.841], [0.738, 6.906, 3.365], [9.046, 1.406, 2.677], [5.126, 9.852, 6.327]], "Y": [[5.981, 2.963, 7.637], [6.697, 6.919, 7.087], [5.641, 9.664, 9.728], [2.352, 9.086, 4.458], [10.1, 1.014, 5.924], [0.643, 3.737, 2.985], [3.135, 7.065, 1.542], [5.726, 4.742, 3.719], [0.411, 7.801, 6.941], [2.922, 1.278, 7.311], [7.496, 3.99, 0.771]]}}, "structure_relaxed_by_dft": {"cubic_cell_side_angstrom": 10.308, "positions_angstrom": {"N": [[9.358, 6.473, 3.423], [1.165, 8.295, 2.466], [8.999, 7.844, 1.044]], "O": [[4.281, 8.054, 3.22], [9.654, 0.045, 1.989], [5.803, 9.482, 4.882], [5.629, 4.153, 9.838], [2.522, 0.923, 4.623], [1.405, 1.587, 10.166], [10.043, 1.821, 3.897], [4.363, 6.09, 7.667], [7.048, 8.136, 2.984], [10.23, 4.818, 7.643], [3.771, 0.766, 9.5], [4.916, 4.353, 5.775], [6.799, 1.433, 9.148], [1.368, 7.045, 4.818], [9.197, 2.758, 1.744], [2.254, 5.017, 6.377], [7.252, 5.765, 1.964], [1.506, 5.703, 2.493], [0.785, 9.325, 0.03], [3.223, 5.546, 9.945], [4.037, 7.93, 9.866], [7.425, 4.802, 7.601], [3.406, 3.095, 0.537], [1.139, 2.65, 6.562], [9.183, 7.915, 8.447], [5.898, 6.836, 4.953], [8.711, 3.215, 9.187], [8.751, 6.623, 6.054], [5.817, 0.407, 1.338], [7.563, 1.107, 3.205], [4.465, 5.241, 1.791], [3.577, 9.491, 6.377], [8.732, 5.672, 9.715], [1.056, 0.236, 7.915], [7.701, 4.572, 4.554], [0.465, 9.377, 5.576], [10.29, 4.571, 5.068], [2.928, 0.952, 1.913], [5.961, 9.044, 7.474], [2.682, 3.181, 3.356], [5.152, 1.157, 6.709], [9.311, 0.668, 9.487], [6.226, 3.044, 2.18], [4.861, 1.532, 3.606], [8.399, 1.694, 7.104], [2.022, 7.229, 8.212], [6.883, 7.635, 9.536], [3.759, 3.384, 7.781]], "Si": [[8.461, 7.381, 9.771], [3.246, 1.681, 3.389], [8.894, 5.577, 4.828], [8.806, 4.671, 8.412], [4.268, 4.449, 0.366], [8.129, 7.073, 2.346], [6.098, 1.44, 2.523], [2.968, 1.549, 0.375], [5.747, 8.125, 3.975], [0.855, 4.211, 6.434], [0.001, 8.965, 1.423], [0.599, 0.355, 9.448], [3.778, 4.725, 6.845], [8.326, 1.64, 8.7], [3.393, 6.813, 8.858], [0.725, 6.89, 3.335], [9.068, 1.397, 2.664], [5.162, 9.875, 6.334]], "Y": [[5.947, 2.991, 7.704], [6.746, 6.971, 7.113], [5.628, 9.67, 9.749], [2.353, 9.062, 4.491], [10.097, 1.007, 5.908], [0.695, 3.704, 2.954], [3.172, 7.062, 1.559], [5.734, 4.742, 3.719], [0.382, 7.676, 6.904], [2.93, 1.273, 7.239], [7.525, 3.995, 0.78]]}}, "run_times": ["a learned potential's quench at 7 K/ps in LAMMPS, 4 melts to a run, 4 runs (401 atoms): 4,092 to 4,122 s each on 4 vCPUs (AMD EPYC).", "a learned potential's quench of 6 small cells in LAMMPS (80 atoms): 240 s on 4 vCPUs (AMD EPYC).", "r²SCAN relaxation, 6 runs (78 to 80 atoms): 22 to 89 s each on 16 vCPUs (AMD EPYC, Intel Xeon).", "r²SCAN single point, 6 runs (78 to 80 atoms): 8 to 14 s each on 16 vCPUs (AMD EPYC).", "HSE06 single point, 6 runs (78 to 80 atoms): 36 to 110 s each on 16 vCPUs (AMD EPYC, Intel Xeon)."]}